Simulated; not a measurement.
{"material": "Cmmm Nb₅B₆(010) on F-43m GaP(110)", "family": "metals on semiconductors and insulators", "design": {"substrate": "GaP", "film": "Nb5B6", "fit": 1}, "method": "One abrupt interface between two stoichiometric slabs in vacuum, at 0 K, with the film strained to the substrate. Indices are on the axes of each space group's standard setting. Each crystal was relaxed beforehand in r²SCAN+rVV10 in VASP. The learned potential PET-MAD ranked its faces and endings, and with D3 chose the arrangement, and but for magnetic metals and some other magnets set the film's thinning and inner displacements and each slab's far face, which DFT holds as they are. r²SCAN+rVV10 in our DFT code (PAW, 480 eV, dipole correction) relaxed up to 6 Å on each side of the interface, and the same atoms of each slab alone, for up to three pairs of endings. The values are those of the pair with the highest work of separation less the cost of its two cuts, which is the potential's less what the bare slabs gain in DFT. Band edges are those of the unstrained bulk crystals in HSE06, plus any spin–orbit shift from r²SCAN in VASP, lined up by the atoms' potentials in each slab's middle, and followed to the interface along any field there.", "check_against_measurements": {"summary": "The barriers were compared with published measurements on 249 pairs, whatever face was measured and with a pair's two barriers related by its measured gap, and were 0.45 eV off for electrons and 0.53 for holes (root mean square), with the largest misses on wide gaps. Their differences between two substrates under one metal beat predicting none, though for electrons only narrowly without the gaps of over 5 eV, but those between two metals on one substrate didn't: they were 0.44 eV off against 0.38, though 70% of those measured at 0.2 eV or more had the right sign. The works were compared with those of 62 pairs, mostly from liquid drops on ceramics or glass and then raised by 28% (the median by which the solid metals' calculated surface energies exceed their liquids' measured surface tensions), and were 0.76 J/m² too high on average, most of all on nitrides, SiC and diamond, and their differences were worse than predicting none (1.04 against 0.54 J/m²). The dipole is unchecked. Where two metals' barriers were calculated to differ by 0.65 eV or more, the measured difference was typically a third of that, so a ranking of metals is the calculation's, and may not hold in real contacts. The 25 electron barriers that were calculated at 0.6 eV or less, with 1.5 eV or more for holes, were 0.5 eV too low on average. About a fifth of the library was added after this comparison: most of its magnets, ordered alloys and semimetals, every crystal of over 24 atoms, and those with Pr, Nd or a noble gas. Eleven electron barriers with those metals, seven of them Cr's, were then 0.77 eV off, or 0.43 without Cr on BN, which was 2.2 eV too low. Three more were stopped unfinished.", "properties": {"electron barrier": {"bar": "missed, with an error in a change of substrate of 0.63 eV, against a bar of 0.40 and 1.31 for predicting no change", "least_change_taken_as_resolved": "0.65 eV"}, "hole barrier": {"bar": "missed, with an error in a change of substrate of 0.80 eV, against a bar of 0.40 and 1.71 for predicting no change", "least_change_taken_as_resolved": "0.8 eV"}}, "failed": {"a barrier's change between two metals on one substrate": "an error of 0.44 eV, against a bar of 0.40 and 0.38 for predicting no change", "work of separation": "an error in a change of 1.04 J/m², against a bar of 0.45 and 0.54 for predicting no change"}}, "known_limit": "Against measurements of liquid metals on crystals with a gap, this method's works of separation did worse than predicting no change. They are those of ideal, clean faces, and can be many times the measured ones, above all on diamond, SiC and nitrides. Our DFT code often warns that a k-mesh, which is shifted off Γ, lacks the crystal's symmetry. For 107 bulk crystals with that warning, the HSE06 gaps were within 0.1 eV of VASP's. Its effect on the slabs is untested.", "warnings": ["Nothing tests how far the two crystals would react in time, or whether this interface could be grown. Other faces, endings or oxygen contents can give very different values."], "caution": "Some of these results are doubtful; see the notes after them.", "substrate": {"formula": "GaP", "space_group": "F-43m", "lattice_lengths_A": [5.434, 5.434, 5.434], "face": "(110)", "cells_in_the_ending": 1, "outer_planes_before_relaxing": "GaP, GaP at 1.9 Å", "on_the_relaxed_bare_face": "each element's outermost atom lies at a depth of 0.0 Å for P and 0.6 Å for Ga", "hse06_gap_eV": 2.21, "r2scan_rvv10_gap_without_spin_orbit_coupling_eV": 1.79, "spin_orbit_coupling_included": true, "bare_ionisation_energy_eV": 5.75, "bare_electron_affinity_eV": 3.53}, "film": {"formula": "Nb5B6", "space_group": "Cmmm", "lattice_lengths_A": [3.152, 22.757, 3.299], "face": "(010)", "cells_in_the_ending": 1, "outer_planes_before_relaxing": "Nb, B at 0.7 Å, B at 1.8 Å, Nb at 2.5 Å", "on_the_relaxed_bare_face": "each element's outermost atom lies at a depth of 0.0 Å for Nb and 0.7 Å for B", "note": "The lattice lengths are the unstrained crystal's, and the bare levels the strained film's.", "bare_work_function_eV": 4.02}, "fit": "6 cells of Nb₅B₆(010) on 3 of GaP(110), with [001] along [1-1-2], in 62.6 Å² and 192 atoms; the film is strained by +0.9% and −0.4% in the plane and +0.0% along its normal", "values": {"electron_barrier_eV": 1.47, "hole_barrier_eV": 0.75, "work_of_separation_J_per_m2": 3.25, "shortest_distance_across_A": 2.31, "interface_dipole_eV": -0.97}, "standard_errors": {}, "definitions": {"electron_barrier_eV": "The substrate's conduction edge less the Fermi level.", "hole_barrier_eV": "The Fermi level less the substrate's valence edge.", "work_of_separation_J_per_m2": "The energy to part the interface into two relaxed slabs, with the film still strained.", "shortest_distance_across_A": "The shortest distance between an atom of the substrate and one of the film.", "interface_dipole_eV": "How far joining raises the film's levels against the substrate's, from where a common vacuum level puts them."}, "search": ["the learned potential PET-MAD, with D3's dispersion, relaxed 32 placings of 2 pairs of endings, and has a work of separation of 3.01 J/m² for this one", "GaP ends, before relaxing and in one cell of its face, in GaP, GaP at 1.9 Å", "Nb₅B₆ ends, before relaxing and in one cell of its face, in Nb, B at 0.7 Å, B at 1.8 Å, Nb at 2.5 Å"], "other_endings": ["in the same DFT with Nb₅B₆ ending in Nb, B at 0.7 Å, B at 1.7 Å, Nb at 2.6 Å, which ranks 0.20 J/m² behind: electron barrier 1.58 eV, hole barrier 0.64 eV, dipole −1.08 eV and work of separation 3.03 J/m², with a bare work function of 4.02 eV for Nb₅B₆ and B–P nearest across (its joined cell's furthest atom, of Ga, moved 1.01 Å; less sure, for the start of a reaction or of mixing)"], "bonding": "shortest distance across 2.31 Å (B–P, the film's atom first); contacts within 1.17 times their covalent radii and 0.7 Å of both atoms' shortest: Nb–P 16.0 per nm² at 2.58–2.79 Å, Nb–Ga 11.2 per nm² at 2.64–3.21 Å", "structure": {"cell_A": [[3.843, 5.434, 0.0], [-7.685, 5.434, 0.0], [0.0, 0.0, 53.76]], "symbols": "Ga P Ga P Ga P Ga P Ga P Ga P Ga P Ga P Ga P Ga P Ga P Ga P Ga P Ga P Ga P Ga P Ga P Ga P Ga P Ga P Ga P Ga P Ga P Ga P Ga P Ga P Ga P Ga P Ga P Ga P Nb B B Nb B B Nb Nb B B Nb Nb B B Nb B B Nb Nb B B Nb Nb B B Nb B B Nb Nb B B Nb Nb B B Nb B B Nb Nb B B Nb Nb B B Nb B B Nb Nb B B Nb Nb B B Nb B B Nb Nb B B Nb Nb B B Nb B B Nb Nb B B Nb Nb B B Nb B B Nb Nb B B Nb Nb B B Nb B B Nb Nb B B Nb Nb B B Nb B B Nb Nb B B Nb Nb B B Nb B B Nb Nb B B Nb Nb B B Nb B B Nb Nb B B Nb", "substrate_atoms": 60, "positions_from_the_learned_potential_A": [[-1.93, 7.77, 7.34], [-3.85, 6.64, 6.74], [-3.84, 5.44, 8.79], [-5.77, 4.08, 8.87], [-1.92, 8.14, 10.8], [-3.84, 6.77, 10.76], [-3.84, 5.43, 12.7], [-1.92, 9.51, 12.7], [-1.92, 8.15, 14.62], [-3.84, 6.79, 14.62], [-3.84, 5.43, 16.54], [-1.92, 9.51, 16.54], [-1.92, 8.15, 18.46], [-3.84, 6.79, 18.46], [-3.8, 5.48, 20.41], [-5.73, 4.15, 20.36], [-1.85, 8.36, 22.36], [-3.78, 6.94, 22.31], [-3.1, 6.3, 24.46], [-1.58, 9.25, 24.71], [-5.77, 7.77, 7.34], [-0.01, 1.2, 6.74], [-0.0, 0.0, 8.79], [1.92, 4.08, 8.87], [-5.76, 8.14, 10.8], [-0.0, 1.34, 10.76], [0.0, 0.0, 12.7], [1.92, 4.08, 12.7], [1.92, 2.72, 14.62], [0.0, 1.36, 14.62], [0.0, 0.0, 16.54], [1.92, 4.08, 16.54], [1.92, 2.72, 18.46], [0.0, 1.36, 18.46], [-3.86, 10.81, 20.35], [1.89, 4.02, 20.46], [1.84, 2.62, 22.42], [-0.04, 1.2, 22.3], [-0.53, 0.42, 24.49], [1.67, 3.02, 24.87], [-1.93, 2.34, 7.34], [-0.01, 6.64, 6.74], [-0.0, 5.44, 8.79], [-1.92, 4.08, 8.87], [-1.92, 2.7, 10.8], [-0.0, 6.77, 10.76], [0.0, 5.43, 12.7], [-1.92, 4.08, 12.7], [-1.92, 2.72, 14.62], [0.0, 6.79, 14.62], [0.0, 5.43, 16.54], [-1.92, 4.08, 16.54], [-1.92, 2.72, 18.46], [-0.0, 6.79, 18.46], [-0.01, 5.38, 20.32], [-1.93, 4.06, 20.35], [-1.94, 2.59, 22.17], [-0.07, 6.83, 22.12], [-0.34, 5.66, 24.09], [-1.76, 3.78, 24.12], [-0.9, 4.81, 47.02], [1.34, 5.26, 46.32], [0.05, 6.16, 45.38], [0.38, 3.9, 44.49], [0.05, 6.16, 43.59], [-1.22, 7.07, 42.63], [-0.9, 4.81, 41.9], [1.34, 5.26, 40.08], [-0.9, 4.81, 39.33], [-2.18, 5.71, 38.3], [0.06, 6.16, 37.55], [0.38, 3.9, 35.72], [0.06, 6.16, 34.99], [1.34, 5.26, 34.03], [-0.9, 4.81, 33.12], [-1.22, 7.07, 32.22], [0.06, 6.16, 31.26], [0.38, 3.9, 30.54], [0.06, 6.16, 28.72], [0.38, 3.9, 27.95], [-0.91, 4.81, 27.03], [1.34, 5.25, 26.18], [-2.83, 2.09, 47.02], [-0.59, 2.54, 46.32], [-1.87, 3.45, 45.38], [-1.55, 1.18, 44.49], [-1.87, 3.45, 43.59], [-3.15, 4.35, 42.63], [-2.82, 2.09, 41.9], [-0.58, 2.54, 40.08], [-2.82, 2.09, 39.33], [-4.11, 2.99, 38.3], [-1.86, 3.45, 37.55], [-1.54, 1.18, 35.72], [-1.86, 3.45, 34.99], [-0.58, 2.54, 34.03], [-2.82, 2.09, 33.12], [-3.14, 4.35, 32.22], [-1.86, 3.45, 31.26], [-1.54, 1.18, 30.54], [-1.86, 3.45, 28.72], [-1.53, 1.19, 27.93], [-2.83, 2.08, 27.03], [-0.59, 2.62, 26.12], [-3.47, 6.62, 47.02], [-1.23, 7.07, 46.32], [-2.51, 7.97, 45.38], [-2.19, 5.71, 44.49], [-2.51, 7.98, 43.59], [-3.79, 8.88, 42.63], [-3.47, 6.62, 41.9], [-1.22, 7.07, 40.08], [-3.47, 6.62, 39.33], [-4.75, 7.52, 38.3], [-2.51, 7.98, 37.55], [-2.18, 5.71, 35.72], [-2.5, 7.98, 34.99], [-1.22, 7.07, 34.03], [-3.46, 6.62, 33.12], [-3.78, 8.88, 32.22], [-2.5, 7.98, 31.26], [-2.18, 5.71, 30.54], [-2.52, 7.97, 28.7], [-2.2, 5.7, 27.92], [-3.47, 6.61, 26.94], [-1.19, 7.12, 26.2], [-5.39, 3.9, 47.02], [-3.15, 4.35, 46.32], [-4.43, 5.26, 45.38], [-4.11, 2.99, 44.49], [-4.43, 5.26, 43.59], [-5.71, 6.16, 42.63], [-5.39, 3.9, 41.9], [-3.14, 4.35, 40.08], [-5.39, 3.9, 39.33], [-6.67, 4.81, 38.3], [-4.43, 5.26, 37.55], [-4.11, 2.99, 35.72], [-4.43, 5.26, 34.99], [-3.14, 4.35, 34.03], [-5.39, 3.9, 33.12], [-5.71, 6.16, 32.22], [-4.43, 5.26, 31.26], [-4.11, 3.0, 30.55], [-4.42, 5.27, 28.7], [-4.11, 2.99, 27.99], [-5.38, 3.9, 27.07], [-3.2, 4.25, 26.15], [1.66, 2.99, 47.02], [-3.79, 8.88, 46.32], [2.62, 4.35, 45.38], [-4.75, 7.52, 44.49], [2.62, 4.35, 43.59], [1.34, 5.26, 42.63], [1.66, 2.99, 41.9], [-3.79, 8.88, 40.08], [1.66, 2.99, 39.33], [0.38, 3.9, 38.3], [2.62, 4.35, 37.55], [-4.75, 7.52, 35.72], [2.62, 4.35, 34.99], [-3.79, 8.88, 34.03], [1.66, 3.0, 33.12], [1.34, 5.26, 32.22], [2.62, 4.35, 31.26], [-4.75, 7.52, 30.54], [2.63, 4.35, 28.69], [-4.74, 7.52, 27.9], [1.65, 2.99, 27.03], [-3.77, 8.9, 26.13], [-0.26, 0.28, 47.02], [-5.71, 6.16, 46.32], [0.7, 1.63, 45.38], [-6.67, 4.81, 44.49], [0.7, 1.64, 43.59], [-0.58, 2.54, 42.63], [-0.26, 0.28, 41.9], [-5.71, 6.16, 40.08], [-0.26, 0.28, 39.33], [-1.54, 1.18, 38.3], [0.7, 1.64, 37.55], [-6.67, 4.81, 35.72], [0.7, 1.64, 34.99], [-5.71, 6.16, 34.03], [-0.26, 0.28, 33.12], [-0.58, 2.54, 32.22], [0.7, 1.64, 31.26], [-6.67, 4.81, 30.54], [0.7, 1.63, 28.69], [-6.67, 4.81, 27.92], [-0.25, 0.29, 26.98], [-5.71, 6.13, 26.11]], "relaxed_positions_A": [[-1.93, 7.77, 7.34], [-3.85, 6.64, 6.74], [-3.84, 5.44, 8.79], [-5.77, 4.08, 8.87], [-1.92, 8.14, 10.8], [-3.84, 6.77, 10.76], [-3.84, 5.43, 12.7], [-1.92, 9.51, 12.7], [-1.92, 8.15, 14.62], [-3.84, 6.79, 14.62], [-3.84, 5.43, 16.54], [-1.92, 9.51, 16.54], [-1.92, 8.15, 18.46], [-3.84, 6.79, 18.46], [-3.81, 5.5, 20.42], [-5.73, 4.14, 20.37], [-1.84, 8.4, 22.4], [-3.75, 6.94, 22.34], [-3.04, 6.18, 24.41], [-1.62, 9.2, 24.76], [-5.77, 7.77, 7.34], [-0.01, 1.2, 6.74], [-0.0, 0.0, 8.79], [1.92, 4.08, 8.87], [-5.76, 8.14, 10.8], [-0.0, 1.34, 10.76], [0.0, 0.0, 12.7], [1.92, 4.08, 12.7], [1.92, 2.72, 14.62], [0.0, 1.36, 14.62], [0.0, 0.0, 16.54], [1.92, 4.08, 16.54], [1.92, 2.72, 18.46], [0.0, 1.36, 18.46], [-3.88, 10.78, 20.33], [1.89, 4.0, 20.47], [1.85, 2.64, 22.48], [-0.05, 1.23, 22.23], [-0.98, 0.66, 24.29], [1.71, 3.0, 24.87], [-1.93, 2.34, 7.34], [-0.01, 6.64, 6.74], [-0.0, 5.44, 8.79], [-1.92, 4.08, 8.87], [-1.92, 2.7, 10.8], [-0.0, 6.77, 10.76], [0.0, 5.43, 12.7], [-1.92, 4.08, 12.7], [-1.92, 2.72, 14.62], [0.0, 6.79, 14.62], [0.0, 5.43, 16.54], [-1.92, 4.08, 16.54], [-1.92, 2.72, 18.46], [0.0, 6.79, 18.46], [-0.0, 5.4, 20.34], [-1.94, 4.1, 20.34], [-1.95, 2.65, 22.15], [-0.07, 6.83, 22.17], [-0.25, 5.62, 24.16], [-1.7, 3.7, 24.2], [-0.9, 4.78, 47.16], [1.34, 5.24, 46.46], [0.06, 6.14, 45.53], [0.38, 3.88, 44.63], [0.06, 6.14, 43.73], [-1.22, 7.05, 42.77], [-0.9, 4.79, 42.05], [1.35, 5.24, 40.22], [-0.9, 4.79, 39.47], [-2.18, 5.69, 38.44], [0.06, 6.14, 37.69], [0.38, 3.88, 35.86], [0.06, 6.14, 35.13], [1.35, 5.24, 34.17], [-0.89, 4.79, 33.26], [-1.21, 7.05, 32.36], [0.07, 6.14, 31.4], [0.39, 3.88, 30.67], [0.07, 6.14, 28.83], [0.38, 3.88, 28.07], [-0.88, 4.79, 27.11], [1.37, 5.19, 26.27], [-2.82, 2.07, 47.16], [-0.58, 2.52, 46.46], [-1.86, 3.43, 45.53], [-1.54, 1.16, 44.63], [-1.86, 3.43, 43.73], [-3.14, 4.33, 42.77], [-2.82, 2.07, 42.05], [-0.57, 2.52, 40.22], [-2.82, 2.07, 39.47], [-4.1, 2.97, 38.44], [-1.86, 3.43, 37.69], [-1.54, 1.16, 35.86], [-1.86, 3.43, 35.13], [-0.58, 2.52, 34.17], [-2.82, 2.07, 33.26], [-3.14, 4.33, 32.36], [-1.86, 3.43, 31.4], [-1.54, 1.16, 30.67], [-1.86, 3.42, 28.83], [-1.52, 1.17, 28.01], [-2.84, 2.06, 27.1], [-0.54, 2.59, 26.23], [-3.46, 6.6, 47.16], [-1.22, 7.05, 46.46], [-2.5, 7.95, 45.53], [-2.18, 5.69, 44.63], [-2.5, 7.96, 43.73], [-3.78, 8.86, 42.77], [-3.46, 6.6, 42.05], [-1.22, 7.05, 40.22], [-3.46, 6.6, 39.47], [-4.74, 7.5, 38.44], [-2.5, 7.96, 37.69], [-2.18, 5.69, 35.86], [-2.5, 7.96, 35.13], [-1.22, 7.05, 34.17], [-3.46, 6.6, 33.26], [-3.78, 8.86, 32.36], [-2.5, 7.95, 31.4], [-2.17, 5.69, 30.67], [-2.51, 7.94, 28.84], [-2.18, 5.68, 28.01], [-3.47, 6.6, 27.11], [-1.23, 7.1, 26.29], [-5.38, 3.88, 47.16], [-3.14, 4.33, 46.46], [-4.42, 5.24, 45.53], [-4.1, 2.97, 44.63], [-4.42, 5.24, 43.73], [-5.7, 6.14, 42.77], [-5.38, 3.88, 42.05], [-3.14, 4.33, 40.22], [-5.38, 3.88, 39.47], [-6.66, 4.78, 38.44], [-4.42, 5.24, 37.69], [-4.1, 2.97, 35.86], [-4.42, 5.24, 35.13], [-3.14, 4.33, 34.17], [-5.38, 3.88, 33.26], [-5.7, 6.14, 32.36], [-4.42, 5.24, 31.4], [-4.1, 2.97, 30.68], [-4.41, 5.25, 28.84], [-4.1, 2.97, 28.08], [-5.37, 3.88, 27.19], [-3.2, 4.26, 26.23], [1.67, 2.97, 47.16], [-3.78, 8.86, 46.46], [2.62, 4.33, 45.53], [-4.74, 7.5, 44.63], [2.62, 4.33, 43.73], [1.35, 5.24, 42.77], [1.67, 2.97, 42.05], [-3.78, 8.86, 40.22], [1.67, 2.97, 39.47], [0.39, 3.88, 38.44], [2.63, 4.33, 37.69], [-4.74, 7.5, 35.86], [2.63, 4.33, 35.13], [-3.78, 8.86, 34.17], [1.67, 2.97, 33.26], [1.35, 5.24, 32.36], [2.63, 4.33, 31.4], [-4.74, 7.5, 30.67], [2.64, 4.34, 28.84], [-4.74, 7.49, 28.05], [1.67, 2.97, 27.18], [-3.77, 8.86, 26.27], [-0.26, 0.26, 47.16], [-5.7, 6.14, 46.46], [0.7, 1.61, 45.53], [-6.66, 4.79, 44.63], [0.7, 1.62, 43.73], [-0.58, 2.52, 42.77], [-0.26, 0.26, 42.05], [-5.7, 6.14, 40.22], [-0.26, 0.26, 39.47], [-1.54, 1.16, 38.44], [0.71, 1.62, 37.69], [-6.66, 4.79, 35.86], [0.71, 1.62, 35.13], [-5.7, 6.14, 34.17], [-0.25, 0.26, 33.26], [-0.57, 2.52, 32.36], [0.71, 1.61, 31.4], [-6.66, 4.79, 30.68], [0.71, 1.6, 28.83], [-6.65, 4.79, 28.05], [-0.23, 0.26, 27.1], [-5.69, 6.12, 26.24]], "largest_force_eV_per_A": 0.014}, "notes_on_the_results": {"warnings": ["The joined cell has rearranged, moving an atom of P in GaP by 1.3 Å, and another search could end elsewhere.", "The crystals have begun to react or mix, and the values include that. These atoms have lost at least half of their shortest bonds to their own crystal, and are bonded to the other: 2 P of GaP (from Ga to Nb) and 1 Ga of GaP (from P to Nb)."]}, "run_times": ["structure search with the learned potential PET-MAD and D3 (192 atoms): 333 s on 16 vCPUs (AMD EPYC).", "r²SCAN+rVV10 potentials and edges of a bulk crystal in our DFT code (2 atoms): 3 s on 16 vCPUs (AMD EPYC).", "HSE06 band edges of a bulk crystal in our DFT code (2 atoms): 8 s on 16 vCPUs (Intel Xeon).", "r²SCAN+rVV10 relaxation of a slab in our DFT code, 5 runs (60 to 192 atoms): 60 to 3,007 s each on 16 vCPUs (Intel Xeon).", "r²SCAN+rVV10 single point of a slab in our DFT code, 2 runs (192 atoms): 268 to 547 s each on 60 vCPUs (AMD EPYC, Intel Xeon).", "r²SCAN+rVV10 single point of a slab in our DFT code, 3 runs (60 to 132 atoms): 113 to 244 s each on 16 vCPUs (Intel Xeon)."]}